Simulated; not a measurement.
{"series": "Pd clusters on 4H-SiC(0001), with one H on each top Si atom", "what_changes": "the number of atoms", "about": "These values are gathered from the members' own records, and the series may have further members that aren't given here. A pair of members is compared in the methods that have both. The methods disagree on it if two put it in opposite orders, each by more than any stated margin, and it's otherwise too close to tell if one is within that margin. Signs are counted likewise. A percentage is null where the mean size is within the margin. Agreement between methods doesn't show that they're right.", "quantities": [{"quantity": "energy per atom over the bulk metal, in eV", "methods_and_checks": ["Slab DFT in our DFT code, on the lowest flat and heaped clusters that a search with learned potentials and DFT found. Each semilocal method relaxed those, and any hybrid's or VASP's values are single points. A positive binding is a gain. One that breaks or much stretches a bond of the slab counts as reacted, and is used only where no other was found, or where most clusters react. A cluster is heaped if an atom sits on top of others, or stands over 1.2 Å above one and clearly further from the slab, so an upright one counts. Any other is called flat, and can be tilted, puckered or even three-dimensional. Either may be a saddle. This method missed our own marks against measurements. In r²SCAN+rVV10, dimers' binding on metals had a median error of 47% (0.09 eV; always guessing the measured median gives 34%), too strong in 6 of 14, with the right sign in 10 of 11 changes over 0.1 eV. Lone atoms' binding, nearly all on metals, had a median error of 26% (0.53 eV; always guessing the measured median gives 15%), too strong in 21 of 26, with the right sign in 48 of 62 changes over 0.1 eV. Whether the flat cluster of six is the lower gave the observed wetting in 50 of 59 pairs, and wrongly said 'wets' in 9 and 'does not wet' in 0, while guessing that metals alone are wetted gets 50. No nitride, silica or passivated face was among these. The search can miss a form's lowest cluster, and the slab, its mesh or a sheet's cell can be too small. A search of twice the effort from another seed, on 25 random pairs whose surface mostly stays intact, ended over 0.1 eV lower for 8 of 129 structures and as much higher for 1 (by at most 1.2 eV, or 11% of that one's binding against free atoms). It found 6 forms that the first hadn't, and missed 3. With a denser mesh (and a metal one layer thicker) or a wider sheet, the binding per atom of 12 clusters of four against free atoms moved by at most 0.09 eV (2%). Heaped less flat moved by at most 0.11 eV (10% of its mean size), but for one case whose new search missed the lowest heap, by 2.0 eV."], "members": [{"member": "2 atoms", "note": "The surface reacts, and a lower structure may well have been missed.", "r²SCAN+rVV10": 1.2, "PBEsol": 0.96, "rev-vdW-DF2": 1.09}, {"member": "3 atoms", "note": "The surface reacts, and a lower structure may well have been missed.", "r²SCAN+rVV10": 1.07, "PBEsol": 0.8, "rev-vdW-DF2": 0.98}], "agreement": {"margin": 0.04, "all methods": {"on_each_member's_sign": {"agree": 2, "disagree": 0}, "on_each_pair's_order": {"agree": 1, "disagree": 0}}, "PBEsol against r²SCAN+rVV10": {"on_each_member's_sign": {"agree": 2, "disagree": 0}, "on_each_pair's_order": {"agree": 1, "disagree": 0}, "mean_difference": -0.255, "mean_absolute_difference_as_percent_of_the_mean_size": 22.5, "mean_absolute_difference_in_changes_between_members_as_percent_of_their_mean_size": 23.1}, "rev-vdW-DF2 against r²SCAN+rVV10": {"on_each_member's_sign": {"agree": 2, "disagree": 0}, "on_each_pair's_order": {"agree": 1, "disagree": 0}, "mean_difference": -0.1, "mean_absolute_difference_as_percent_of_the_mean_size": 8.8, "mean_absolute_difference_in_changes_between_members_as_percent_of_their_mean_size": 15.4}}}]}